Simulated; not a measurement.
{"series": "Local modes of Si on a site of N paired with another defect, in β-Si₃N₄", "what_changes": "the partner, with the pair's charge", "about": "These values are gathered from the members' own records, and the series may have further members that aren't given here. A pair of members is compared in the methods that have both. The methods disagree on it if two put it in opposite orders, each by more than any stated margin, and it's otherwise too close to tell if one is within that margin. Signs are counted likewise. A percentage is null where the mean size is within the margin. Agreement between methods doesn't show that they're right.", "quantities": [{"quantity": "the harmonic wavenumber of the highest local vibrational mode of the defect's light atoms and their neighbours, in cm⁻¹"}]}